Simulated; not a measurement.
{"formula": "Cs2PbAt2Cl2", "space_group": "I4/mmm", "property": "orbital make-up of the electronic states", "method": {"name": "r²SCAN+rVV10, with Löwdin's projections of the states", "program": "our DFT code", "known_error": "In our tests on 61 crystals, our DFT code and VASP agreed within 0.05 eV on a centre and 1 point on a share nine times in ten, but another choice of orbitals often changes a share by 10 to 60% of itself, and typically moves a centre by 0.1 eV, or by 0.3 for an early metal's d and 0.7 for a metal's p."}, "notes": ["Our DFT code projects the states on free atoms' orbitals, made orthogonal by Löwdin's method, and our own script averages over energy, so counts and shares are approximate.", "A shell's centre is the mean energy of the middle 80% of its filled states, over all its element's atoms, and its marks are the means around their 10% and 90% points. Its count includes its share of the bonds, so a formally empty shell has one too.", "Energies are from the valence-band top, and states are counted down to −17 eV. A shell may have gaps between its marks, so its centre is a mean and needn't be a level. Weight in a distant band can pull a mark far out, and the centre too.", "The shares of the highest filled and the lowest empty state are means over any states that are degenerate with them. Those within 0.3 eV can differ, since a flatter band nearby can outweigh that state.", "The rest of the states lies in shells that aren't named, such as most elements' outer s, or in no orbital, as between the atoms. Most metals' empty p shells aren't projected on, so their neighbours' counts and shares take in part of that weight.", "The empty d shell of Cs isn't projected on, so the other atoms' shares take in part of that weight.", "These states are calculated without spin–orbit coupling, which would split At 6p, Cs 5p and Pb 6p.", "The remaining notes are on the crystal's structure and ground state.", "Nearly all the compounds of At from which the hull is built are copies of like elements' compounds, so a missing competing phase is likelier than usual.", "Spin–orbit coupling, left out unless a result names it, is strong in At. In our r²SCAN tests it raised four astatides' formation energies by 0.2 eV per At atom, lowered KAtF₄'s by as much, and narrowed the astatides' gaps by up to 0.9 eV.", "Without spin–orbit coupling, the gap in r²SCAN+rVV10 of a halide of Tl or Pb is typically about 10% too narrow.", "With spin–orbit coupling a gap in r²SCAN+rVV10 is usually too narrow, so it needn't be nearer the real one than the gap without."], "structure": {"cell": {"a": 5.665, "c": 19.136}, "sites": [["Cs", "4e", 0, 0, 0.3747], ["Pb", "2a", 0, 0, 0], ["At", "4e", 0, 0, 0.171], ["Cl", "4c", 0, 0.5, 0]], "relaxed_in": "r²SCAN+rVV10", "starting_structure": "a guess, made by putting other elements into another crystal's structure, with its cell estimated from like compounds, by learned potentials and a fit to DFT's volumes"}, "values": {"filled_shells": {"Cs 5p": {"electrons_per_atom": 6.0, "centre_eV": -7.68, "lower_mark_eV": -7.8, "upper_mark_eV": -7.6}, "Pb 6s": {"electrons_per_atom": 1.9, "centre_eV": -6.84, "lower_mark_eV": -8.8, "upper_mark_eV": -1.1}, "Pb 6p": {"electrons_per_atom": 1.5, "centre_eV": null, "lower_mark_eV": null, "upper_mark_eV": -1.5}, "At 6p": {"electrons_per_atom": 5.5, "centre_eV": -0.86, "lower_mark_eV": -1.8, "upper_mark_eV": -0.4}, "Cl 3p": {"electrons_per_atom": 5.6, "centre_eV": -2.86, "lower_mark_eV": -4.4, "upper_mark_eV": -2.0}}, "shares_within_0.3_eV_of_the_valence_band_top_percent": {"At 6p": 76, "Pb 6s": 12, "Cl 3p": 8, "Pb 6p": 1, "the rest": 2}, "shares_within_0.3_eV_of_the_conduction_band_bottom_percent": {"Pb 6p": 81, "At 6p": 3, "Cl 3p": 2, "the rest": 15}, "shares_of_the_highest_filled_state_percent": {"At 6p": 51, "Cl 3p": 25, "Pb 6s": 22, "the rest": 2}, "shares_of_the_lowest_empty_state_percent": {"Pb 6p": 82, "At 6p": 2, "the rest": 16}}, "ground_state": {"method": "r²SCAN+rVV10", "program": "our DFT code", "energy_above_hull_meV_per_atom": 0, "magnetic_order": "none"}, "notes_on_the_results": {"notes": ["Part of Pb 6p lies far down, among the s bands, which pull its lower mark down to −14.6 eV, and can pull its centre too, which comes out at −4.42 eV, so neither is given as a value.", "The highest energy at which Cs 5p holds most of the states is −7.56 eV, with no empty range between that and the next filled states."]}, "run_times": {"this_property": ["Our DFT code, r²SCAN+rVV10 single point with density of states (7 atoms, 5×5×5 k-mesh, 10×10×10 k-mesh for the density of states): 18 s on 16 vCPUs (Intel Xeon)."]}}